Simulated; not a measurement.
{"series": "Wet etching by HF with H₃O⁺, with 3 further water molecules: Si(OH)₃ bound to SiH₃ through a bridge", "what_changes": "the bridge", "about": "These values are gathered from the members' own records, and the series may have further members that aren't given here. A pair of members is compared in the methods that have both. The methods disagree on it if two put it in opposite orders, each by more than any stated margin, and it's otherwise too close to tell if one is within that margin. Signs are counted likewise. A percentage is null where the mean size is within the margin. Agreement between methods doesn't show that they're right.", "quantities": [{"quantity": "the free-energy barrier at 25 °C, in kJ/mol, as the largest rise from the separate reactants, their complex or an intermediate", "methods_and_checks": ["Each cluster is a free molecule, whose name gives the bond that breaks after a dash, or as atoms 1 and 2 of its SMILES, and one step's rate isn't a film's etch rate. The functionals' values are def2-TZVPD single points by PySCF 2.15.1, in SMD water unless another continuum is named, on B3LYP-D4's structures, which a learned potential proposed, and with B3LYP-D4's vibrations. Any CCSD(T) is Psi4 1.11's DLPNO, with MP2's correction to the basis limit and ωB97M-V's solvation. The separate reactants are the cluster alone, and the etchant with its waters, each at 1 mol/L but for water, which is pure. Every method's barrier is along the path whose top is the lowest found by ωB97M-V, though it may start from a minimum beside that path, and every method's highest free energy is on that same path, which needn't be the lowest by the other methods. These calculations missed their check against measurements. ωB97M-V's barriers are 13 kJ/mol (17%) off on average for molecules in water, and order 49 of 53 clearly different pairs rightly, but its differences are about as far off as the measured ones are large. Against films' etch rates it's 27 kJ/mol (30%) off for Si, Ge and their compounds, and 44 (54%) too low for metals' oxides. It orders only 24 of 35 clear pairs of films rightly, and wrongly makes nitride faster than silica in dilute HF, and Ge slower than Si in H₂O₂.", "The etchant's parts start together, and the cost of bringing them together from a dilute bath is left out."], "agreement": {"margin": 4.0, "all methods": {"on_each_pair's_order": {"agree": 5, "disagree": 0, "too_close_to_tell": 1}}, "PBE0-D3(BJ) against ωB97M-V": {"on_each_pair's_order": {"agree": 6, "disagree": 0}, "mean_difference": 2.45, "mean_absolute_difference_as_percent_of_the_mean_size": 6.6}, "r²SCAN-D4 against ωB97M-V": {"on_each_pair's_order": {"agree": 5, "disagree": 0, "too_close_to_tell": 1}, "mean_difference": -3.48, "mean_absolute_difference_as_percent_of_the_mean_size": 7.3}, "LC-ωPBE-D3(BJ) against ωB97M-V": {"on_each_pair's_order": {"agree": 6, "disagree": 0}, "mean_difference": 4.25, "mean_absolute_difference_as_percent_of_the_mean_size": 5.8}, "ωB97M-V in C-PCM against ωB97M-V": {"on_each_pair's_order": {"agree": 6, "disagree": 0}, "mean_difference": 0.35, "mean_absolute_difference_as_percent_of_the_mean_size": 8.3}, "CCSD(T) against ωB97M-V": {"on_each_pair's_order": {"agree": 3, "disagree": 0}, "mean_difference": 6.1, "mean_absolute_difference_as_percent_of_the_mean_size": 12.8}}}, {"quantity": "the path's highest free energy above the separate reactants at 25 °C, in kJ/mol", "methods_and_checks": ["Each cluster is a free molecule, whose name gives the bond that breaks after a dash, or as atoms 1 and 2 of its SMILES, and one step's rate isn't a film's etch rate. The functionals' values are def2-TZVPD single points by PySCF 2.15.1, in SMD water unless another continuum is named, on B3LYP-D4's structures, which a learned potential proposed, and with B3LYP-D4's vibrations. Any CCSD(T) is Psi4 1.11's DLPNO, with MP2's correction to the basis limit and ωB97M-V's solvation. The separate reactants are the cluster alone, and the etchant with its waters, each at 1 mol/L but for water, which is pure. Every method's barrier is along the path whose top is the lowest found by ωB97M-V, though it may start from a minimum beside that path, and every method's highest free energy is on that same path, which needn't be the lowest by the other methods. These calculations missed their check against measurements. ωB97M-V's barriers are 13 kJ/mol (17%) off on average for molecules in water, and order 49 of 53 clearly different pairs rightly, but its differences are about as far off as the measured ones are large. Against films' etch rates it's 27 kJ/mol (30%) off for Si, Ge and their compounds, and 44 (54%) too low for metals' oxides. It orders only 24 of 35 clear pairs of films rightly, and wrongly makes nitride faster than silica in dilute HF, and Ge slower than Si in H₂O₂.", "The etchant's parts start together, and the cost of bringing them together from a dilute bath is left out."], "agreement": {"margin": 4.0, "all methods": {"on_each_pair's_order": {"agree": 5, "disagree": 0, "too_close_to_tell": 1}}, "PBE0-D3(BJ) against ωB97M-V": {"on_each_pair's_order": {"agree": 6, "disagree": 0}, "mean_difference": 2.45, "mean_absolute_difference_as_percent_of_the_mean_size": 6.6}, "r²SCAN-D4 against ωB97M-V": {"on_each_pair's_order": {"agree": 5, "disagree": 0, "too_close_to_tell": 1}, "mean_difference": -3.48, "mean_absolute_difference_as_percent_of_the_mean_size": 7.3}, "LC-ωPBE-D3(BJ) against ωB97M-V": {"on_each_pair's_order": {"agree": 6, "disagree": 0}, "mean_difference": 4.25, "mean_absolute_difference_as_percent_of_the_mean_size": 5.8}, "ωB97M-V in C-PCM against ωB97M-V": {"on_each_pair's_order": {"agree": 6, "disagree": 0}, "mean_difference": -0.05, "mean_absolute_difference_as_percent_of_the_mean_size": 8.8}, "CCSD(T) against ωB97M-V": {"on_each_pair's_order": {"agree": 3, "disagree": 0}, "mean_difference": 6.1, "mean_absolute_difference_as_percent_of_the_mean_size": 12.8}}}]}